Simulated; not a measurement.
{"series": "On GaF₃(01-12) at its fivefold site, one Ga atom takes one NMe₃ after another", "what_changes": "their number", "about": "These values are gathered from the members' own records, and the series may have further members that aren't given here. A pair of members is compared in the methods that have both. The methods disagree on it if two put it in opposite orders, each by more than any stated margin, and it's otherwise too close to tell if one is within that margin. Signs are counted likewise. A percentage is null where the mean size is within the margin. Agreement between methods doesn't show that they're right.", "quantities": [{"quantity": "the energy to take up the last ligand, in eV", "methods_and_checks": ["A model of a step in thermal atomic layer etching. Materials and reagents are varied systematically, so this pair needn't be a known or workable etch. Each value is the energy of its equation's right side less the left, so a large positive one is a very unfavourable step. What isn't in square brackets is a gas. Each gas is the one written molecule, though some would condense or form dimers, as those of Al and Ga do strongly. Plane-wave PAW DFT, with no zero-point terms. Learned potentials proposed the structures, r²SCAN+rVV10 converged them, and any other method is a single point on those. RPBE has no dispersion term, so can put a state that dispersion binds, as it does a large adsorbed molecule, far too high. This sort of step hasn't been checked against measurements on surfaces. With two or more ligands on the atom, one search alone can miss a far lower form. "], "members": [{"member": "1", "note": "[surface] + NMe₃ → [Ga with 1 NMe₃]. NMe₃ is trimethylamine.", "r²SCAN+rVV10": -2.11, "HSE06-D3(BJ)": -1.86, "rev-vdW-DF2": -1.79, "RPBE": -0.52, "ωB97M-V": -2.07}, {"member": "2", "note": "[Ga with 1 NMe₃] + NMe₃ → [Ga with 2 NMe₃]. With 2 NMe₃, the Ga atom has moved 4.8 Å from its site, and is already partly removed. In r²SCAN+rVV10 the last NMe₃'s uptake costs energy. Only forms that hold it on this Ga atom were counted, so that state may be a forced one, whose energy includes the cost of opening the site, or a lower form was missed. The bonds that tie the atom to the surface fall from 5 to 2. NMe₃ is trimethylamine. By a learned potential, the surface with 2 NMe₃ on its Ga atom is metastable by about 2.6 eV.", "r²SCAN+rVV10": 0.69, "HSE06-D3(BJ)": 0.51, "rev-vdW-DF2": 0.28, "RPBE": 0.04, "ωB97M-V": 0.61}], "agreement": {"margin": 0.03, "all methods but RPBE": {"on_each_member's_sign": {"agree": 2, "disagree": 0}, "on_each_pair's_order": {"agree": 1, "disagree": 0}}, "all methods": {"on_each_member's_sign": {"agree": 2, "disagree": 0}, "on_each_pair's_order": {"agree": 1, "disagree": 0}}, "HSE06-D3(BJ) against r²SCAN+rVV10": {"on_each_member's_sign": {"agree": 2, "disagree": 0}, "on_each_pair's_order": {"agree": 1, "disagree": 0}, "mean_difference": 0.035, "mean_absolute_difference_as_percent_of_the_mean_size": 15.4, "mean_absolute_difference_in_changes_between_members_as_percent_of_their_mean_size": 15.4}, "rev-vdW-DF2 against r²SCAN+rVV10": {"on_each_member's_sign": {"agree": 2, "disagree": 0}, "on_each_pair's_order": {"agree": 1, "disagree": 0}, "mean_difference": -0.045, "mean_absolute_difference_as_percent_of_the_mean_size": 26.1, "mean_absolute_difference_in_changes_between_members_as_percent_of_their_mean_size": 26.1}, "ωB97M-V against r²SCAN+rVV10": {"on_each_member's_sign": {"agree": 2, "disagree": 0}, "on_each_pair's_order": {"agree": 1, "disagree": 0}, "mean_difference": -0.02, "mean_absolute_difference_as_percent_of_the_mean_size": 4.3, "mean_absolute_difference_in_changes_between_members_as_percent_of_their_mean_size": 4.3}, "RPBE against r²SCAN+rVV10": {"on_each_member's_sign": {"agree": 2, "disagree": 0}, "on_each_pair's_order": {"agree": 1, "disagree": 0}, "mean_difference": 0.47, "mean_absolute_difference_as_percent_of_the_mean_size": 80.0, "mean_absolute_difference_in_changes_between_members_as_percent_of_their_mean_size": 80.0}}}, {"quantity": "the energy for the atom to leave with its ligands, in eV", "methods_and_checks": ["A model of a step in thermal atomic layer etching. Materials and reagents are varied systematically, so this pair needn't be a known or workable etch. Each value is the energy of its equation's right side less the left, so a large positive one is a very unfavourable step. What isn't in square brackets is a gas. Each gas is the one written molecule, though some would condense or form dimers, as those of Al and Ga do strongly. Plane-wave PAW DFT, with no zero-point terms. Learned potentials proposed the structures, r²SCAN+rVV10 converged them, and any other method is a single point on those. RPBE has no dispersion term, so can put a state that dispersion binds, as it does a large adsorbed molecule, far too high. This sort of step hasn't been checked against measurements on surfaces. With two or more ligands on the atom, one search alone can miss a far lower form. "], "members": [{"member": "1", "note": "[Ga with 1 NMe₃] → [vacancy] + GaF₃(NMe₃). In r²SCAN+rVV10 the vacancy can heal by 1.1 eV.", "r²SCAN+rVV10": 4.83, "HSE06-D3(BJ)": 4.21, "rev-vdW-DF2": 3.73, "RPBE": 1.45, "ωB97M-V": 4.66}, {"member": "2", "note": "[Ga with 2 NMe₃] → [vacancy] + GaF₃(NMe₃)₂. With 2 NMe₃, the Ga atom has moved 4.8 Å from its site, and is already partly removed. In r²SCAN+rVV10 the last NMe₃'s uptake costs energy. Only forms that hold it on this Ga atom were counted, so that state may be a forced one, whose energy includes the cost of opening the site, or a lower form was missed. The bonds that tie the atom to the surface fall from 5 to 2. By a learned potential, the surface with 2 NMe₃ on its Ga atom is metastable by about 2.6 eV. In r²SCAN+rVV10 the vacancy can heal by 1.1 eV.", "r²SCAN+rVV10": 2.97, "HSE06-D3(BJ)": 2.74, "rev-vdW-DF2": 2.48, "RPBE": 0.99, "ωB97M-V": 2.94}], "agreement": {"margin": 0.03, "all methods but RPBE": {"on_each_member's_sign": {"agree": 2, "disagree": 0}, "on_each_pair's_order": {"agree": 1, "disagree": 0}}, "all methods": {"on_each_member's_sign": {"agree": 2, "disagree": 0}, "on_each_pair's_order": {"agree": 1, "disagree": 0}}, "HSE06-D3(BJ) against r²SCAN+rVV10": {"on_each_member's_sign": {"agree": 2, "disagree": 0}, "on_each_pair's_order": {"agree": 1, "disagree": 0}, "mean_difference": -0.425, "mean_absolute_difference_as_percent_of_the_mean_size": 10.9, "mean_absolute_difference_in_changes_between_members_as_percent_of_their_mean_size": 21.0}, "rev-vdW-DF2 against r²SCAN+rVV10": {"on_each_member's_sign": {"agree": 2, "disagree": 0}, "on_each_pair's_order": {"agree": 1, "disagree": 0}, "mean_difference": -0.795, "mean_absolute_difference_as_percent_of_the_mean_size": 20.4, "mean_absolute_difference_in_changes_between_members_as_percent_of_their_mean_size": 32.8}, "ωB97M-V against r²SCAN+rVV10": {"on_each_member's_sign": {"agree": 2, "disagree": 0}, "on_each_pair's_order": {"agree": 1, "disagree": 0}, "mean_difference": -0.1, "mean_absolute_difference_as_percent_of_the_mean_size": 2.6, "mean_absolute_difference_in_changes_between_members_as_percent_of_their_mean_size": 7.5}, "RPBE against r²SCAN+rVV10": {"on_each_member's_sign": {"agree": 2, "disagree": 0}, "on_each_pair's_order": {"agree": 1, "disagree": 0}, "mean_difference": -2.68, "mean_absolute_difference_as_percent_of_the_mean_size": 68.7, "mean_absolute_difference_in_changes_between_members_as_percent_of_their_mean_size": 75.3}}}, {"quantity": "the energy of the whole removal from this site, in eV", "methods_and_checks": ["A model of a step in thermal atomic layer etching. Materials and reagents are varied systematically, so this pair needn't be a known or workable etch. Each value is the energy of its equation's right side less the left, so a large positive one is a very unfavourable step. What isn't in square brackets is a gas. Each gas is the one written molecule, though some would condense or form dimers, as those of Al and Ga do strongly. Plane-wave PAW DFT, with no zero-point terms. Learned potentials proposed the structures, r²SCAN+rVV10 converged them, and any other method is a single point on those. RPBE has no dispersion term, so can put a state that dispersion binds, as it does a large adsorbed molecule, far too high. This sort of step hasn't been checked against measurements on surfaces. With two or more ligands on the atom, one search alone can miss a far lower form. "], "members": [{"member": "1", "note": "[surface] + NMe₃ → [vacancy] + GaF₃(NMe₃). In r²SCAN+rVV10 the vacancy can heal by 1.1 eV.", "r²SCAN+rVV10": 2.72, "HSE06-D3(BJ)": 2.35, "rev-vdW-DF2": 1.94, "RPBE": 0.93, "ωB97M-V": 2.58}, {"member": "2", "note": "[surface] + 2 NMe₃ → [vacancy] + GaF₃(NMe₃)₂. In r²SCAN+rVV10 the vacancy can heal by 1.1 eV.", "r²SCAN+rVV10": 1.56, "HSE06-D3(BJ)": 1.38, "rev-vdW-DF2": 0.97, "RPBE": 0.51, "ωB97M-V": 1.48}], "agreement": {"margin": 0.03, "all methods but RPBE": {"on_each_member's_sign": {"agree": 2, "disagree": 0}, "on_each_pair's_order": {"agree": 1, "disagree": 0}}, "all methods": {"on_each_member's_sign": {"agree": 2, "disagree": 0}, "on_each_pair's_order": {"agree": 1, "disagree": 0}}, "HSE06-D3(BJ) against r²SCAN+rVV10": {"on_each_member's_sign": {"agree": 2, "disagree": 0}, "on_each_pair's_order": {"agree": 1, "disagree": 0}, "mean_difference": -0.275, "mean_absolute_difference_as_percent_of_the_mean_size": 12.9, "mean_absolute_difference_in_changes_between_members_as_percent_of_their_mean_size": 16.4}, "rev-vdW-DF2 against r²SCAN+rVV10": {"on_each_member's_sign": {"agree": 2, "disagree": 0}, "on_each_pair's_order": {"agree": 1, "disagree": 0}, "mean_difference": -0.685, "mean_absolute_difference_as_percent_of_the_mean_size": 32.0, "mean_absolute_difference_in_changes_between_members_as_percent_of_their_mean_size": 16.4}, "ωB97M-V against r²SCAN+rVV10": {"on_each_member's_sign": {"agree": 2, "disagree": 0}, "on_each_pair's_order": {"agree": 1, "disagree": 0}, "mean_difference": -0.11, "mean_absolute_difference_as_percent_of_the_mean_size": 5.1, "mean_absolute_difference_in_changes_between_members_as_percent_of_their_mean_size": 5.2}, "RPBE against r²SCAN+rVV10": {"on_each_member's_sign": {"agree": 2, "disagree": 0}, "on_each_pair's_order": {"agree": 1, "disagree": 0}, "mean_difference": -1.42, "mean_absolute_difference_as_percent_of_the_mean_size": 66.4, "mean_absolute_difference_in_changes_between_members_as_percent_of_their_mean_size": 63.8}}}, {"quantity": "the energy of the whole removal from the bulk crystal, in eV", "methods_and_checks": ["A model of a step in thermal atomic layer etching. Materials and reagents are varied systematically, so this pair needn't be a known or workable etch. Each value is the energy of its equation's right side less the left, so a large positive one is a very unfavourable step. What isn't in square brackets is a gas. Each gas is the one written molecule, though some would condense or form dimers, as those of Al and Ga do strongly. Plane-wave PAW DFT, with no zero-point terms. Learned potentials proposed the structures, r²SCAN+rVV10 converged them, and any other method is a single point on those. RPBE has no dispersion term, so can put a state that dispersion binds, as it does a large adsorbed molecule, far too high. This sort of step hasn't been checked against measurements on surfaces. With two or more ligands on the atom, one search alone can miss a far lower form. "], "members": [{"member": "1", "note": "[Ga's share of the crystal] + NMe₃ → GaF₃(NMe₃).", "r²SCAN+rVV10": 0.89, "HSE06-D3(BJ)": 0.65, "rev-vdW-DF2": 0.42, "RPBE": -0.21, "ωB97M-V": 0.79}, {"member": "2", "note": "[Ga's share of the crystal] + 2 NMe₃ → GaF₃(NMe₃)₂.", "r²SCAN+rVV10": -0.27, "HSE06-D3(BJ)": -0.32, "rev-vdW-DF2": -0.55, "RPBE": -0.63, "ωB97M-V": -0.32}], "agreement": {"margin": 0.03, "all methods but RPBE": {"on_each_member's_sign": {"agree": 2, "disagree": 0}, "on_each_pair's_order": {"agree": 1, "disagree": 0}}, "all methods": {"on_each_member's_sign": {"agree": 1, "disagree": 1}, "on_each_pair's_order": {"agree": 1, "disagree": 0}}, "HSE06-D3(BJ) against r²SCAN+rVV10": {"on_each_member's_sign": {"agree": 2, "disagree": 0}, "on_each_pair's_order": {"agree": 1, "disagree": 0}, "mean_difference": -0.145, "mean_absolute_difference_as_percent_of_the_mean_size": 25.0, "mean_absolute_difference_in_changes_between_members_as_percent_of_their_mean_size": 16.4}, "rev-vdW-DF2 against r²SCAN+rVV10": {"on_each_member's_sign": {"agree": 2, "disagree": 0}, "on_each_pair's_order": {"agree": 1, "disagree": 0}, "mean_difference": -0.375, "mean_absolute_difference_as_percent_of_the_mean_size": 64.7, "mean_absolute_difference_in_changes_between_members_as_percent_of_their_mean_size": 16.4}, "ωB97M-V against r²SCAN+rVV10": {"on_each_member's_sign": {"agree": 2, "disagree": 0}, "on_each_pair's_order": {"agree": 1, "disagree": 0}, "mean_difference": -0.075, "mean_absolute_difference_as_percent_of_the_mean_size": 12.9, "mean_absolute_difference_in_changes_between_members_as_percent_of_their_mean_size": 4.3}, "RPBE against r²SCAN+rVV10": {"on_each_member's_sign": {"agree": 1, "disagree": 1}, "on_each_pair's_order": {"agree": 1, "disagree": 0}, "mean_difference": -0.73, "mean_absolute_difference_as_percent_of_the_mean_size": 125.9, "mean_absolute_difference_in_changes_between_members_as_percent_of_their_mean_size": 63.8}}}]}